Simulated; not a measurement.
{"material": "Pmmn Cu₃Al(021) on R3m Sb₂TeSe₂(0001)", "family": "metals on semiconductors and insulators", "design": {"substrate": "Sb2TeSe2", "film": "Cu3Al", "fit": 1}, "method": "One abrupt interface between two stoichiometric slabs in vacuum, at 0 K, with the film strained to the substrate. Indices are on the axes of each space group's standard setting. Each crystal was relaxed beforehand in r²SCAN+rVV10 in VASP. The learned potential PET-MAD ranked its faces and endings, and with D3 chose the arrangement, and but for magnetic metals and some other magnets set the film's thinning and inner displacements and each slab's far face, which DFT holds as they are. r²SCAN+rVV10 in our DFT code (PAW, 480 eV, dipole correction) relaxed up to 6 Å on each side of the interface, and the same atoms of each slab alone, for up to three pairs of endings. The values are those of the pair with the highest work of separation less the cost of its two cuts, which is the potential's less what the bare slabs gain in DFT. Band edges are those of the unstrained bulk crystals in HSE06, plus any spin–orbit shift, lined up by the atoms' potentials in each slab's middle, and followed to the interface along any field there. The spin–orbit shifts of Sb₂TeSe₂ are HSE06's own, on that build. They're how far the whole zone's edges move, against the mean potential, when the coupling is turned on. A bare slab's levels follow its field only until a band edge reaches the Fermi level, but the dipole follows it all the way, as the joined cell's levels do.", "check_against_measurements": {"summary": "The barriers were compared with published measurements on 249 pairs, whatever face was measured and with a pair's two barriers related by its measured gap, and were 0.45 eV off for electrons and 0.53 for holes (root mean square), with the largest misses on wide gaps. Their differences between two substrates under one metal beat predicting none, though for electrons only narrowly without the gaps of over 5 eV, but those between two metals on one substrate didn't: they were 0.44 eV off against 0.38, though 70% of those measured at 0.2 eV or more had the right sign. The works were compared with those of 62 pairs, mostly from liquid drops on ceramics or glass and then raised by 28% (the median by which the solid metals' calculated surface energies exceed their liquids' measured surface tensions), and were 0.76 J/m² too high on average, most of all on nitrides, SiC and diamond, and their differences were worse than predicting none (1.04 against 0.54 J/m²). The dipole is unchecked. Where two metals' barriers were calculated to differ by 0.65 eV or more, the measured difference was typically a third of that, so a ranking of metals is the calculation's, and may not hold in real contacts. The 25 electron barriers that were calculated at 0.6 eV or less, with 1.5 eV or more for holes, were 0.5 eV too low on average. About a fifth of the library was added after this comparison: most of its magnets, ordered alloys and semimetals, every crystal of over 24 atoms, and those with Pr, Nd or a noble gas. Eleven electron barriers with those metals, seven of them Cr's, were then 0.77 eV off, or 0.43 without Cr on BN, which was 2.2 eV too low. Three more were stopped unfinished.", "properties": {"electron barrier": {"bar": "missed, with an error in a change of substrate of 0.63 eV, against a bar of 0.40 and 1.31 for predicting no change", "least_change_taken_as_resolved": "0.65 eV"}, "hole barrier": {"bar": "missed, with an error in a change of substrate of 0.80 eV, against a bar of 0.40 and 1.71 for predicting no change", "least_change_taken_as_resolved": "0.8 eV"}}, "failed": {"a barrier's change between two metals on one substrate": "an error of 0.44 eV, against a bar of 0.40 and 0.38 for predicting no change", "work of separation": "an error in a change of 1.04 J/m², against a bar of 0.45 and 0.54 for predicting no change"}}, "known_limit": "Against measurements of liquid metals on crystals with a gap, this method's works of separation did worse than predicting no change. They are those of ideal, clean faces, and can be many times the measured ones, above all on diamond, SiC and nitrides. Our DFT code often warns that a k-mesh, which is shifted off Γ, lacks the crystal's symmetry. For 107 bulk crystals with that warning, the HSE06 gaps were within 0.1 eV of VASP's. Its effect on the slabs is untested.", "warnings": ["Nothing tests how far the two crystals would react in time, or whether this interface could be grown. Other faces, endings or oxygen contents can give very different values."], "caution": "Some of these results are doubtful; see the notes after them.", "substrate": {"formula": "Sb2TeSe2", "space_group": "R3m", "lattice_lengths_A": [4.113, 4.113, 29.757], "face": "(0001)", "cells_in_the_ending": 1, "outer_planes_before_relaxing": "Te, Sb at 1.8 Å", "on_the_relaxed_bare_face": "each element's outermost atom lies at a depth of 0.0 Å for Te, 1.8 Å for Sb and 3.6 Å for Se", "hse06_gap_eV": 0.33, "r2scan_rvv10_gap_without_spin_orbit_coupling_eV": 0.57, "spin_orbit_coupling_included": true, "bare_ionisation_energy_eV": null, "bare_electron_affinity_eV": null}, "film": {"formula": "Cu3Al", "space_group": "Pmmn", "lattice_lengths_A": [4.175, 5.096, 4.498], "face": "(021)", "cells_in_the_ending": 1, "outer_planes_before_relaxing": "Cu₃Al, Cu₃Al at 0.7 Å, Cu₃Al at 2.2 Å, Cu₃Al at 2.9 Å", "on_the_relaxed_bare_face": "each element's outermost atom lies at a depth of 0.0 Å for Al and 0.0 Å for Cu", "note": "The lattice lengths are the unstrained crystal's, and the bare levels the strained film's.", "bare_work_function_eV": 4.81}, "fit": "2 cells of Cu₃Al(021) on 6 of Sb₂TeSe₂(0001), with [100] along [1-210], in 87.9 Å² and 186 atoms; the film is strained by +3.4% and −1.5% in the plane and −1.4% along its normal", "values": {"electron_barrier_eV": null, "hole_barrier_eV": null, "work_of_separation_J_per_m2": 0.74, "shortest_distance_across_A": 2.52, "interface_dipole_eV": null}, "standard_errors": {"electron_barrier_eV": null, "hole_barrier_eV": null, "interface_dipole_eV": null}, "definitions": {"electron_barrier_eV": "The substrate's conduction edge less the Fermi level.", "hole_barrier_eV": "The Fermi level less the substrate's valence edge.", "work_of_separation_J_per_m2": "The energy to part the interface into two relaxed slabs, with the film still strained.", "shortest_distance_across_A": "The shortest distance between an atom of the substrate and one of the film.", "interface_dipole_eV": "How far joining raises the film's levels against the substrate's, from where a common vacuum level puts them.", "standard_errors": "Rough allowances for tied endings, a field in a slab, charge in r²SCAN's bands or a semimetal's gap on the k-mesh. They aren't statistical, and leave out the method's own error."}, "search": ["the learned potential PET-MAD, with D3's dispersion, relaxed 32 placings, and has a work of separation of 0.99 J/m² for this one", "Sb₂TeSe₂ ends, before relaxing and in one cell of its face, in Te, Sb at 1.8 Å", "Cu₃Al ends, before relaxing and in one cell of its face, in Cu₃Al, Cu₃Al at 0.7 Å, Cu₃Al at 2.2 Å, Cu₃Al at 2.9 Å"], "other_endings": [], "bonding": "shortest distance across 2.52 Å (Cu–Te, the film's atom first); contacts within 1.17 times their covalent radii and 0.7 Å of both atoms' shortest: Cu–Te 11.4 per nm² at 2.52–2.82 Å, Al–Te 3.4 per nm² at 2.64–2.89 Å", "structure": {"cell_A": [[4.113, 0.0, 0.0], [0.0, 21.374, 0.0], [0.0, 0.0, 53.76]], "symbols": "Se Sb Se Sb Te Se Sb Se Sb Te Se Sb Se Sb Te Se Sb Se Sb Te Se Sb Se Sb Te Se Sb Se Sb Te Se Sb Se Sb Te Se Sb Se Sb Te Se Sb Se Sb Te Se Sb Se Sb Te Se Sb Se Sb Te Se Sb Se Sb Te Se Sb Se Sb Te Se Sb Se Sb Te Se Sb Se Sb Te Se Sb Se Sb Te Se Sb Se Sb Te Se Sb Se Sb Te Cu Cu Al Cu Cu Al Cu Cu Cu Cu Al Cu Cu Al Cu Cu Cu Cu Al Cu Cu Al Cu Cu Cu Cu Al Cu Cu Al Cu Cu Cu Cu Al Cu Cu Al Cu Cu Cu Cu Al Cu Cu Al Cu Cu Cu Cu Al Cu Cu Al Cu Cu Cu Cu Al Cu Cu Al Cu Cu Cu Cu Al Cu Cu Al Cu Cu Cu Cu Al Cu Cu Al Cu Cu Cu Cu Al Cu Cu Al Cu Cu Cu Cu Al Cu Cu Al Cu Cu", "substrate_atoms": 90, "positions_from_the_learned_potential_A": [[0.01, 2.37, 6.54], [2.06, 3.56, 8.04], [2.06, 1.19, 9.87], [0.0, 2.37, 11.72], [0.0, 0.0, 13.49], [2.06, 1.19, 16.47], [4.11, 2.37, 17.98], [0.0, 0.0, 19.79], [2.06, 1.19, 21.63], [0.0, 2.37, 23.4], [0.0, 0.0, 26.39], [2.06, 1.19, 27.9], [4.04, 2.39, 29.75], [3.58, 20.59, 32.0], [1.61, 1.24, 33.79], [2.06, 5.94, 6.54], [0.0, 7.12, 8.04], [0.01, 4.75, 9.87], [2.06, 5.94, 11.72], [2.06, 3.56, 13.49], [0.0, 4.75, 16.47], [2.06, 5.94, 17.98], [2.06, 3.56, 19.79], [0.0, 4.75, 21.63], [2.06, 5.94, 23.4], [2.06, 3.56, 26.39], [4.11, 4.75, 27.9], [2.06, 5.86, 29.79], [2.08, 3.42, 31.61], [4.03, 4.76, 33.44], [0.01, 9.5, 6.54], [2.06, 10.69, 8.04], [2.06, 8.31, 9.87], [0.0, 9.5, 11.72], [0.0, 7.12, 13.49], [2.06, 8.31, 16.47], [4.11, 9.5, 17.98], [0.0, 7.12, 19.79], [2.06, 8.31, 21.63], [0.0, 9.5, 23.4], [0.0, 7.12, 26.39], [2.06, 8.31, 27.9], [4.04, 9.53, 29.79], [4.03, 7.1, 31.67], [2.02, 8.38, 33.41], [2.06, 13.06, 6.54], [0.0, 14.25, 8.04], [0.01, 11.88, 9.87], [2.06, 13.06, 11.72], [2.06, 10.69, 13.49], [0.0, 11.87, 16.47], [2.06, 13.06, 17.98], [2.06, 10.69, 19.79], [0.0, 11.87, 21.63], [2.06, 13.06, 23.4], [2.06, 10.69, 26.39], [4.11, 11.87, 27.9], [2.09, 13.03, 29.69], [2.17, 10.82, 31.61], [4.08, 11.9, 33.63], [0.01, 16.62, 6.54], [2.06, 17.81, 8.04], [2.06, 15.44, 9.87], [0.0, 16.62, 11.72], [0.0, 14.25, 13.49], [2.06, 15.44, 16.47], [4.11, 16.62, 17.98], [0.0, 14.25, 19.79], [2.06, 15.44, 21.63], [0.0, 16.62, 23.4], [0.0, 14.25, 26.39], [2.06, 15.44, 27.9], [4.08, 16.52, 29.71], [0.01, 14.46, 31.59], [2.13, 15.7, 33.25], [2.06, 20.19, 6.54], [0.0, 21.37, 8.04], [0.01, 19.0, 9.87], [2.06, 20.19, 11.72], [2.06, 17.81, 13.49], [0.0, 19.0, 16.47], [2.06, 20.19, 17.98], [2.06, 17.81, 19.79], [0.0, 19.0, 21.63], [2.06, 20.19, 23.4], [2.06, 17.81, 26.39], [4.11, 19.0, 27.9], [2.14, 20.24, 29.48], [1.58, 18.56, 31.58], [0.32, 18.97, 34.32], [0.65, 2.44, 47.17], [0.65, 21.15, 47.16], [0.65, 18.48, 47.22], [0.65, 5.14, 47.14], [2.71, 17.15, 46.66], [2.7, 3.8, 46.75], [2.71, 1.11, 46.64], [2.7, 19.82, 46.66], [0.65, 17.14, 45.05], [0.65, 3.79, 45.06], [0.65, 1.11, 45.08], [0.65, 19.82, 45.05], [2.71, 21.14, 44.45], [2.71, 18.49, 44.46], [2.71, 5.11, 44.46], [2.71, 2.48, 44.47], [0.65, 21.14, 42.92], [0.65, 18.48, 42.92], [0.65, 5.11, 42.91], [0.65, 2.46, 42.92], [2.71, 3.77, 42.3], [2.71, 1.11, 42.3], [2.71, 19.8, 42.29], [2.71, 17.13, 42.29], [0.65, 3.8, 40.76], [0.65, 1.13, 40.76], [0.65, 19.82, 40.75], [0.65, 17.17, 40.75], [2.7, 18.47, 40.14], [2.71, 5.14, 40.12], [2.72, 2.46, 40.1], [2.71, 21.18, 40.14], [0.62, 18.44, 38.59], [0.66, 5.15, 38.61], [0.68, 2.47, 38.58], [0.66, 21.22, 38.63], [2.74, 1.12, 37.93], [2.7, 19.83, 38.02], [2.64, 17.1, 37.96], [2.73, 3.83, 37.93], [0.69, 1.2, 36.39], [0.66, 19.98, 36.59], [0.52, 16.98, 36.47], [0.71, 3.85, 36.41], [2.77, 5.15, 35.76], [2.79, 2.53, 35.8], [2.75, 21.17, 35.8], [2.49, 18.38, 35.88], [0.65, 13.12, 47.17], [0.65, 10.46, 47.16], [0.65, 7.79, 47.22], [0.65, 15.83, 47.14], [2.71, 6.46, 46.66], [2.7, 14.49, 46.75], [2.71, 11.8, 46.64], [2.7, 9.14, 46.66], [0.65, 6.46, 45.05], [0.65, 14.48, 45.06], [0.65, 11.8, 45.08], [0.65, 9.13, 45.05], [2.71, 10.45, 44.45], [2.71, 7.8, 44.46], [2.71, 15.8, 44.46], [2.71, 13.17, 44.47], [0.65, 10.46, 42.92], [0.65, 7.79, 42.92], [0.65, 15.8, 42.91], [0.65, 13.14, 42.92], [2.71, 14.45, 42.3], [2.71, 11.8, 42.3], [2.71, 9.12, 42.29], [2.71, 6.45, 42.29], [0.65, 14.48, 40.76], [0.65, 11.81, 40.76], [0.65, 9.13, 40.75], [0.65, 6.48, 40.75], [2.72, 7.79, 40.11], [2.69, 15.81, 40.14], [2.7, 13.12, 40.11], [2.71, 10.48, 40.1], [0.68, 7.79, 38.58], [0.61, 15.76, 38.64], [0.63, 13.08, 38.59], [0.65, 10.47, 38.57], [2.7, 11.77, 37.89], [2.72, 9.14, 37.91], [2.73, 6.47, 37.93], [2.66, 14.45, 37.96], [0.65, 11.77, 36.34], [0.67, 9.12, 36.4], [0.69, 6.47, 36.4], [0.56, 14.41, 36.44], [2.58, 15.71, 35.8], [2.63, 13.15, 35.77], [2.73, 10.43, 35.72], [2.74, 7.76, 35.8]], "relaxed_positions_A": [[0.01, 2.37, 6.54], [2.06, 3.56, 8.04], [2.06, 1.19, 9.87], [0.0, 2.37, 11.72], [0.0, 0.0, 13.49], [2.06, 1.19, 16.47], [4.11, 2.37, 17.98], [0.0, 0.0, 19.79], [2.06, 1.19, 21.63], [0.0, 2.37, 23.4], [0.0, 0.0, 26.39], [2.06, 1.19, 27.9], [4.05, 2.37, 29.78], [3.63, 20.59, 31.96], [1.72, 1.22, 33.86], [2.06, 5.94, 6.54], [0.0, 7.12, 8.04], [0.01, 4.75, 9.87], [2.06, 5.94, 11.72], [2.06, 3.56, 13.49], [0.0, 4.75, 16.47], [2.06, 5.94, 17.98], [2.06, 3.56, 19.79], [0.0, 4.75, 21.63], [2.06, 5.94, 23.4], [2.06, 3.56, 26.39], [4.11, 4.75, 27.9], [2.05, 5.82, 29.81], [2.09, 3.45, 31.53], [4.04, 4.75, 33.45], [0.01, 9.5, 6.54], [2.06, 10.69, 8.04], [2.06, 8.31, 9.87], [0.0, 9.5, 11.72], [0.0, 7.12, 13.49], [2.06, 8.31, 16.47], [4.11, 9.5, 17.98], [0.0, 7.12, 19.79], [2.06, 8.31, 21.63], [0.0, 9.5, 23.4], [0.0, 7.12, 26.39], [2.06, 8.31, 27.9], [4.05, 9.51, 29.8], [4.03, 7.09, 31.66], [2.01, 8.36, 33.4], [2.06, 13.06, 6.54], [0.0, 14.25, 8.04], [0.01, 11.88, 9.87], [2.06, 13.06, 11.72], [2.06, 10.69, 13.49], [0.0, 11.87, 16.47], [2.06, 13.06, 17.98], [2.06, 10.69, 19.79], [0.0, 11.87, 21.63], [2.06, 13.06, 23.4], [2.06, 10.69, 26.39], [4.11, 11.87, 27.9], [2.11, 13.04, 29.74], [2.14, 10.81, 31.58], [4.05, 11.84, 33.67], [0.01, 16.62, 6.54], [2.06, 17.81, 8.04], [2.06, 15.44, 9.87], [0.0, 16.62, 11.72], [0.0, 14.25, 13.49], [2.06, 15.44, 16.47], [4.11, 16.62, 17.98], [0.0, 14.25, 19.79], [2.06, 15.44, 21.63], [0.0, 16.62, 23.4], [0.0, 14.25, 26.39], [2.06, 15.44, 27.9], [4.05, 16.56, 29.72], [0.05, 14.48, 31.57], [2.16, 15.66, 33.28], [2.06, 20.19, 6.54], [0.0, 21.37, 8.04], [0.01, 19.0, 9.87], [2.06, 20.19, 11.72], [2.06, 17.81, 13.49], [0.0, 19.0, 16.47], [2.06, 20.19, 17.98], [2.06, 17.81, 19.79], [0.0, 19.0, 21.63], [2.06, 20.19, 23.4], [2.06, 17.81, 26.39], [4.11, 19.0, 27.9], [2.13, 20.25, 29.47], [1.64, 18.54, 31.57], [0.4, 18.94, 34.33], [0.64, 2.45, 47.25], [0.64, 21.16, 47.23], [0.64, 18.49, 47.29], [0.64, 5.15, 47.21], [2.7, 17.16, 46.73], [2.7, 3.81, 46.82], [2.7, 1.12, 46.71], [2.7, 19.83, 46.73], [0.64, 17.15, 45.12], [0.65, 3.8, 45.13], [0.64, 1.12, 45.15], [0.64, 19.83, 45.12], [2.7, 21.15, 44.52], [2.7, 18.5, 44.54], [2.7, 5.12, 44.53], [2.7, 2.49, 44.54], [0.64, 21.15, 42.99], [0.65, 18.49, 42.99], [0.64, 5.12, 42.98], [0.65, 2.47, 42.99], [2.7, 3.78, 42.37], [2.7, 1.12, 42.37], [2.7, 19.81, 42.36], [2.7, 17.14, 42.37], [0.64, 3.81, 40.83], [0.65, 1.14, 40.83], [0.65, 19.83, 40.82], [0.65, 17.18, 40.82], [2.69, 18.47, 40.2], [2.7, 5.15, 40.18], [2.71, 2.47, 40.15], [2.7, 21.19, 40.19], [0.62, 18.44, 38.64], [0.66, 5.19, 38.65], [0.67, 2.49, 38.62], [0.65, 21.24, 38.67], [2.72, 1.14, 37.99], [2.68, 19.83, 38.08], [2.65, 17.11, 37.99], [2.73, 3.87, 37.98], [0.66, 1.21, 36.42], [0.62, 19.97, 36.62], [0.54, 17.01, 36.48], [0.7, 3.89, 36.45], [2.76, 5.19, 35.79], [2.77, 2.57, 35.87], [2.71, 21.16, 35.88], [2.55, 18.44, 35.92], [0.64, 13.13, 47.25], [0.64, 10.47, 47.23], [0.64, 7.8, 47.29], [0.64, 15.84, 47.21], [2.7, 6.47, 46.73], [2.7, 14.5, 46.82], [2.7, 11.81, 46.71], [2.7, 9.15, 46.73], [0.64, 6.47, 45.12], [0.65, 14.49, 45.13], [0.64, 11.81, 45.15], [0.64, 9.14, 45.12], [2.7, 10.46, 44.52], [2.7, 7.81, 44.54], [2.7, 15.81, 44.53], [2.7, 13.18, 44.54], [0.64, 10.47, 42.99], [0.65, 7.8, 42.99], [0.64, 15.81, 42.98], [0.65, 13.15, 42.99], [2.7, 14.46, 42.37], [2.7, 11.81, 42.37], [2.7, 9.13, 42.36], [2.7, 6.46, 42.37], [0.64, 14.49, 40.83], [0.65, 11.82, 40.83], [0.65, 9.14, 40.82], [0.65, 6.49, 40.82], [2.71, 7.8, 40.16], [2.69, 15.82, 40.19], [2.7, 13.12, 40.16], [2.7, 10.48, 40.15], [0.67, 7.81, 38.64], [0.62, 15.79, 38.68], [0.63, 13.11, 38.63], [0.65, 10.5, 38.63], [2.72, 11.79, 37.95], [2.72, 9.16, 37.94], [2.73, 6.49, 37.96], [2.66, 14.48, 38.01], [0.67, 11.81, 36.39], [0.67, 9.17, 36.44], [0.69, 6.51, 36.41], [0.58, 14.45, 36.48], [2.61, 15.74, 35.84], [2.66, 13.18, 35.81], [2.75, 10.47, 35.76], [2.73, 7.82, 35.8]], "largest_force_eV_per_A": 0.016}, "notes_on_the_results": {"warnings": ["The slab of Sb₂TeSe₂ carries a field. The values are less sure for that.", "In the slab of Sb₂TeSe₂, the elements' potentials have shifted from the bulk's by amounts that differ by 0.32 eV, and their mean places its edges.", "Alone, the slab of Sb₂TeSe₂ has states deep in its gap, as a face that isn't fully reconstructed does. Its bare levels, the dipole and the work may therefore be far from a real surface's, and so may the line-up where the crystals hardly bond.", "Spin–orbit coupling may close or invert Sb₂TeSe₂'s gap, so its edges may be out by a few tenths of an eV.", "The comparison with measurements had no search of the whole zone, and took every spin–orbit shift from r²SCAN, so it doesn't test how the edges of Sb₂TeSe₂ are found here."], "why_null": "Values of bare_ionisation_energy_eV, bare_electron_affinity_eV, electron_barrier_eV, hole_barrier_eV and interface_dipole_eV that aren't known to be sound are left out."}, "run_times": ["structure search with the learned potential PET-MAD and D3 (186 atoms): 288 s on 16 vCPUs (Intel Xeon).", "r²SCAN+rVV10 potentials and edges of a bulk crystal in our DFT code (5 atoms): 6 s on 16 vCPUs (AMD EPYC).", "HSE06 band edges of a bulk crystal in our DFT code (5 atoms): 21 s on 16 vCPUs (Intel Xeon).", "r²SCAN+rVV10 relaxation of a slab in our DFT code, 3 runs (90 to 186 atoms): 155 to 1,222 s each on 16 vCPUs (AMD EPYC).", "r²SCAN+rVV10 single point of a slab in our DFT code (186 atoms): 598 s on 60 vCPUs (Intel Xeon).", "r²SCAN+rVV10 single point of a slab in our DFT code, 2 runs (90 to 96 atoms): 107 to 179 s each on 16 vCPUs (AMD EPYC).", "HSE06 band edges of Sb₂TeSe₂, at listed points and over the zone, in our DFT code (5 atoms): 22 s on 16 vCPUs (Intel Xeon).", "HSE06 band edges of Sb₂TeSe₂ over the zone, without and with spin–orbit coupling, each started from r²SCAN, in our DFT code (5 atoms): 251 s on 16 vCPUs (Intel Xeon)."]}